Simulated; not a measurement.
{"title": "Ordered monolayers of R–NH₂ (R = phenyl) on bare monoclinic HfO₂(001)", "method": "Plane-wave PAW DFT in VASP 6.6.1, at 0 K with no vibrations. rev-vdW-DF2 relaxed the structures, and r²SCAN+rVV10, optB88-vdW and BEEF-vdW are single points on those. The three vdW-DFs use VASP's recommended PAW datasets at 500 eV, and r²SCAN+rVV10 harder ones at 600 eV. The single points have real-space projectors, a dipole correction and on a metal a finer mesh of k-points than the relaxations. Smearing is Gaussian, of 0.15 eV on a metal and otherwise 0.03, and energies are extrapolated to none. At each density, rigid molecules with extended chains were packed from random starts, the learned potential PET-MAD-S with D3 relaxed and varied the best of those, and DFT relaxed the lowest few. The free molecule is the lowest of up to four conformers, with its chain extended. A second search on the potential began from the lowest arrangements of the heads and their protons that it had found with ethyl tails.", "known_errors": "This kind of calculation missed our marks against measured monolayers, each of which was compared at its measured density, or else at the one with the lowest energy per molecule. For 33 layers the change of work function was off by 0.5 to 0.6 eV (69 to 87%, by the functional), mostly too negative, which is about as poor as guessing one value. Only 8 of those were measured from a clean face, and there rev-vdW-DF2 was off by 0.4 eV (56%). The tilts of 22 were off by 23° (109%), mostly too large. The thicknesses of 13 were off by 18%, and the densities of 18 by 19%, both mostly too small. The energies are unchecked. A second, harder search of 55 random layers found a packing over 0.1 eV lower for 3 of them, by up to 0.3 eV (16%). It moved their changes of work function, which depend strongly on the packing, by about 0.14 eV (12%) on average, and by up to 1.6 eV. Finer k-points moved 16 layers' energies by at most 0.02 eV (0.3% on average). The layer is a perfect crystal with at most three molecules in its cell, on a flat face. So small a cell can space the heads unevenly, which overstates a layer's crowding. A real layer has disordered chains, domains and pinholes, and may rebuild the face, as thiolates do on Cu, Ag and Au by binding adatoms. The search started from the stated form of the head, with acidic protons free to move, so another form may be lower. No barrier to forming the layer, or to its falling apart, was calculated. The energies leave out the entropy that a gas loses on binding, and any solvent, so they don't by themselves say which density forms. ", "face": {"name": "bare monoclinic HfO₂(001)", "made": "The slab was cut from the bulk crystal, with 4 trilayers, of which the lowest is held. Its back is bare and relaxed. It keeps the lattice constants of r²SCAN+rVV10, and was relaxed again in each layer's own cell.", "reference": "In some cells the clean face takes another form, which in rev-vdW-DF2 lowers its energy by 0.26 eV per nm², and changes its work function by +0.32 eV. The energies and changes of work function all count from that form, whose gain per area and vacuum level are from runs in one such cell."}, "molecule": {"formula": "C₆H₇N", "smiles": "Nc1ccccc1", "R": "phenyl"}, "equation": "R–NH₂ → RNH₂*", "notation": "* marks what is on the face, and a negative energy is downhill from the clean face and the gas. A tilt is from the face's normal, and the thickness runs from the clean face's highest atom to each molecule's highest, both other than H, and is averaged over the cell's molecules. The change of work function is that of the vacuum level over the face, against that under the slab. It leaves out band bending.", "layers": [{"molecules_per_nm²": 3.79, "area_per_molecule_Å²": 26.4, "molecules_in_the_cell": 2, "k_points": "3×3", "energy_of_the_equation_per_molecule_eV": {"rev-vdW-DF2": -1.6, "r²SCAN+rVV10": -1.74, "optB88-vdW": -1.84, "BEEF-vdW": -1.23}, "energy_per_area_in_rev-vdW-DF2_eV_per_nm²": -6.1, "change_of_work_function_eV": {"rev-vdW-DF2": -2.12, "r²SCAN+rVV10": -2.16, "optB88-vdW": -2.14, "BEEF-vdW": -2.13}, "tilt_of_each_tail_degrees": [35, 35], "thickness_Å": 4.6, "each_molecule's_bonds_to_the_face_Å": ["N–Hf 2.38", "N–Hf 2.38"], "packings_relaxed_with_the_potential": 238, "DFT's_other_packings_above_it_eV_per_molecule": [0.0, 0.2]}, {"molecules_per_nm²": 2.53, "area_per_molecule_Å²": 39.6, "molecules_in_the_cell": 2, "k_points": "2×3", "energy_of_the_equation_per_molecule_eV": {"rev-vdW-DF2": -1.71, "r²SCAN+rVV10": -1.85, "optB88-vdW": -1.92, "BEEF-vdW": -1.36}, "energy_per_area_in_rev-vdW-DF2_eV_per_nm²": -4.3, "change_of_work_function_eV": {"rev-vdW-DF2": -1.82, "r²SCAN+rVV10": -1.85, "optB88-vdW": -1.83, "BEEF-vdW": -1.82}, "tilt_of_each_tail_degrees": [42, 35], "thickness_Å": 4.3, "each_molecule's_bonds_to_the_face_Å": ["N–Hf 2.37", "N–Hf 2.31, C–Hf 2.97"], "packings_relaxed_with_the_potential": 240, "DFT's_other_packings_above_it_eV_per_molecule": [0.0, 0.24], "notes_on_the_results": {"doubts": ["One of the face's O has moved by 1.7 Å under the layer, and the values include that change of the face."]}}], "between_the_densities": {"molecules_per_nm²_with_the_lowest_energy_per_molecule": {"rev-vdW-DF2": 2.53, "r²SCAN+rVV10": 2.53, "optB88-vdW": 2.53, "BEEF-vdW": 2.53}, "one_density_is_within_0.05_eV_of_the_lowest_in_every_method": true, "energy_of_each_added_molecule_eV": {"from 2.53 to 3.79 per nm²": {"rev-vdW-DF2": -1.4, "r²SCAN+rVV10": -1.5, "optB88-vdW": -1.7, "BEEF-vdW": -1.0}}, "note": "An added molecule's energy is a small difference between two layers, which magnifies their errors several times."}, "structure_of_one_layer": {"molecules_per_nm²": 3.79, "cell_Å": [[-5.089, 5.184, 0.0], [-5.089, -5.184, 0.0], [0.0, 0.0, 36.0]], "atoms_Å": ["O -6.14 -1.50 1.00 held", "O -3.80 1.03 1.26 held", "Hf -7.37 -0.23 1.89 held", "Hf -4.98 2.40 2.10 held", "O -8.63 -1.51 2.67 held", "O -1.46 1.30 3.00 held", "O -6.25 -1.22 3.58", "O -4.23 1.62 4.00", "Hf -7.71 -2.37 4.47", "Hf -0.35 0.23 4.83", "O -8.92 -0.97 5.26", "O -1.91 1.31 5.75", "O -6.58 -1.34 6.19", "O -4.66 0.97 6.68", "Hf -8.12 -0.22 7.10", "Hf -5.88 -2.82 7.49", "O -4.22 3.53 7.86", "O -2.30 1.25 8.39", "O -6.97 -1.26 8.88", "O -5.02 -3.61 9.33", "Hf -3.49 2.80 9.74", "Hf -1.16 0.23 10.12", "O -4.55 4.26 10.59", "O -2.32 1.69 10.98", "O -6.14 3.69 1.00 held", "O -8.89 1.03 1.26 held", "Hf -2.28 -0.23 1.89 held", "Hf -4.98 -2.79 2.10 held", "O -3.54 -1.51 2.67 held", "O -6.55 1.30 3.00 held", "O -6.25 3.97 3.58", "O -4.23 -3.57 4.00", "Hf -2.62 -2.37 4.47", "Hf -5.44 0.23 4.83", "O -3.83 -0.97 5.26", "O -7.00 1.31 5.75", "O -1.49 -1.34 6.19", "O -4.66 -4.22 6.68", "Hf -3.03 -0.23 7.10", "Hf -5.88 2.36 7.49", "O -4.23 -1.65 7.86", "O -7.39 1.25 8.39", "O -1.88 -1.26 8.88", "O -5.02 1.57 9.33", "Hf -3.49 -2.39 9.74", "Hf -6.25 0.23 10.12", "O -4.55 -0.93 10.59", "O -7.41 1.69 10.98", "N -6.98 -0.86 12.11", "C -6.25 -0.48 13.28", "C -5.15 -1.25 13.69", "C -4.45 -0.90 14.84", "C -4.82 0.22 15.59", "C -5.92 0.99 15.17", "C -6.63 0.64 14.02", "H -6.94 -1.89 11.94", "H -7.98 -0.58 12.17", "H -4.87 -2.14 13.11", "H -3.59 -1.50 15.16", "H -4.27 0.50 16.48", "H -6.22 1.87 15.75", "H -7.49 1.24 13.69", "N -1.90 -0.86 12.11", "C -1.17 -0.48 13.28", "C -1.55 0.65 14.02", "C -0.84 0.99 15.17", "C 0.26 0.23 15.59", "C 0.64 -0.89 14.84", "C -0.07 -1.25 13.69", "H -1.85 -1.89 11.94", "H -2.89 -0.58 12.17", "H -2.40 1.24 13.69", "H -1.14 1.87 15.74", "H 0.81 0.51 16.48", "H 1.49 -1.49 15.16", "H 0.22 -2.13 13.12"]}, "run_times": ["rev-vdW-DF2 relaxation of a molecule in VASP, with the learned potential PET-MAD-S choosing the steps (14 atoms): 173 s on 32 vCPUs (AMD EPYC).", "single points of a molecule in VASP, in rev-vdW-DF2, optB88-vdW, BEEF-vdW (14 atoms): 214 s on 32 vCPUs (AMD EPYC).", "single points of a molecule in VASP, in r²SCAN+rVV10 (14 atoms): 139 s on 32 vCPUs (AMD EPYC).", "search over packings with the learned potential PET-MAD-S and D3, 13 runs (68 to 100 atoms): 265 to 885 s each on 32 vCPUs (AMD EPYC, Intel Xeon).", "rev-vdW-DF2 relaxation in VASP, with the learned potential PET-MAD-S choosing the steps, 8 runs (72 to 100 atoms): 292 to 949 s each on 32 vCPUs (AMD EPYC, Intel Xeon).", "rev-vdW-DF2 relaxation in VASP, with the learned potential PET-MAD-S choosing the steps, 4 runs (48 atoms): 321 to 655 s each on 16 vCPUs (AMD EPYC).", "single points in VASP, in rev-vdW-DF2, optB88-vdW, BEEF-vdW, 3 runs (72 to 100 atoms): 432 to 784 s each on 32 vCPUs (AMD EPYC, Intel Xeon).", "single points in VASP, in r²SCAN+rVV10, 4 runs (48 to 100 atoms): 871 to 1,924 s each on 32 vCPUs (AMD EPYC, Intel Xeon).", "single points in VASP, in rev-vdW-DF2, with spin, 2 runs (76 to 100 atoms): 442 to 948 s each on 32 vCPUs (AMD EPYC, Intel Xeon).", "single points in VASP, in rev-vdW-DF2, optB88-vdW, BEEF-vdW (48 atoms): 1,953 s on 16 vCPUs (AMD EPYC)."]}